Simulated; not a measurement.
{"property": "local vibrational modes of a defect", "host": "4H-SiC", "formula": "SiC", "defect": "N on a site of C paired with Si on a site of C", "symbol": "N_C–Si_C", "charge": "-1", "space_group_of_the_host": "P6_3mc", "series": ["Local modes of N on a site of C paired with another defect, in 4H-SiC", "Local modes of N_C–Si_C in 4H-SiC, by charge", "Local modes of N_C–Si_C(-1) across hosts"], "method": "Every value is calculated by DFT, and not measured, in the plane-wave PAW program VASP 6.6.1, and is in the meta-GGA r²SCAN unless it's under another method's name. The cell has 160 sites, on the lattice of r²SCAN in our DFT code, with one mean-value k-point, a cutoff of 500 eV and the PAW files C_GW_new, N_GW_new and Si. Its charge has a uniform background, and its forces no correction for that. Each run began with a rough one in PBEsol, from neutral atoms, whose mismatch in charge can set off a BRMIX warning there. The form and spin that it starts from were the lowest at this charge in HSE06, in a search of many sites, shapes and spins in our DFT code, on an earlier build, in which this charge is stable for some Fermi levels. That leaves out states whose carrier spreads into the host's bands. Such a search misses a lower form in about 4% of cases. r²SCAN relaxed that start, and moved the light atom (N#1) by ±0.02 Å along three axes. The other force constants began as the perfect supercell's in r²SCAN, with guessed springs for new bonds. Those that a local mode needs were then calculated, by further moves along it, until at least 95% of it lay along calculated moves. That analysis is by our own code. To compare methods, the GGAs PBEsol and RPBE were each set to relax the defect in that cell, and to move one light atom there along its stiffest axis. All keep that one lattice. Each method's own would change its values. There is no dispersion term, spin–orbit coupling, temperature or zero-point expansion of the lattice.", "lab_check": "For modes of heavier atoms, r²SCAN passed a check against 45 measured lines in semiconductors, with none in an oxide. It found no mode for one. Its harmonic values of the rest were 2.0% off on average and 9% at worst, and its changes between defects in one host were 8% off, with the right sign in 269 of the 270 that were over 3%. HSE06 was about 2% off, and PBEsol and RPBE 3 to 4% too low. Over both H and heavier atoms, 45 isotope shifts were 4.6% off. Most of the measured lines were read in abstracts, reviews and tables, and no mode in a gap of the host's bands was among them.", "known_error": "Most defects' modes in such crystals differ by under 3% between this cell and a smaller one. But among those for which the smaller was given up, as here, they differed by up to 15%, and no cell larger than this one was tried. Harder PAW files at 950 eV changed 115 defects' modes by 0.5% on average and 7% at most. Moving every atom changed three defects' by at most 0.2%. A mode near a band's edge can count as local in one cell and not in another, and one can be missed if it's weakly localised, above all in a gap, or if it lies mostly on a displaced neighbour. Under 1,000 cm⁻¹ HSE06's values, which come from its forces, are now and then rough. ", "definitions": "A local mode here lies outside the perfect crystal's phonon bands (over 1% above their top, or in a gap and 2.5% clear of them), and has at least 30% of its kinetic energy on the light atoms and their neighbours. The defect's other atoms may have modes of their own, which are given apart, and only where they were calculated and lie over 2% above the bands. The point group is that of the atoms within about 3 Å of the defect, to 0.05 Å. Modes that it makes degenerate are given as one, at their mean, since the cell's shape and its k-points can split them, and can lower the point group too. Wavenumbers are harmonic unless they're called anharmonic, and are for each element's commonest isotope. Whether a mode shows in infrared absorption or Raman scattering isn't calculated. A light atom's force constants and own wavenumbers are with every other atom held, along its three principal axes, and aren't lines of a spectrum. Its quartiles are those of the wavenumbers among which its kinetic energy along that axis is shared once all atoms move. Inside the host's bands these are rough, since they rest mostly on the perfect crystal's force constants, and are no sharp lines. A small v is a vacancy.", "notes": ["In the search this charge was stable over less than 0.15 eV of Fermi levels in HSE06 and not stable in r²SCAN, so it may not occur in equilibrium.", "In the search r²SCAN preferred a somewhat different structure, so in r²SCAN this one may be metastable.", "A smaller cell, of 96 sites, was tried first and given up. A light atom's bond came out 3.2% off the search's.", "In a cell of 96 sites with one k-point the highest compared wavenumber moved by -7%, so the methods aren't compared there, and HSE06 wasn't run.", "Its values may then still depend on the cell's size and the k-points.", "PBEsol has no values, as by our test it relaxed to another structure, or put the unpaired electrons elsewhere."], "structure_in_r²SCAN": {"shape": "One N lies 0.32 Å from a 4-fold site of C, with 4 Si at 1.78 to 2.13 Å. One Si lies on a 4-fold site of C, with 4 Si at 2.16 to 2.22 Å. Those two atoms are 3.05 Å apart. Of the host's other atoms, these have drawn together: Si–Si from 3.08 to 2.49 Å.", "point_group": "Cs", "atoms_Å": {"N#1": "0.000 0.000 0.000", "Si#2": "1.537 -0.796 0.413", "Si#3": "-1.540 -0.798 0.406", "Si#4": "-0.004 1.892 0.155", "Si#5": "-0.001 0.676 -2.015", "Si#6": "-0.002 -1.433 -2.694"}, "largest_force_left_eV/Å": 0.009}, "electrons_in_r²SCAN": {"net_spin_μB": 0, "least_gap_within_one_spin_at_the_k_point_eV": 1.0, "energies_of_other_net_spins_above_it_unrelaxed_eV": {"2 μB": 1.01}}, "top_of_the_host's_phonon_bands_in_r²SCAN": "956 cm⁻¹, from the force constants of a perfect cell of 160 sites. Those lack the long-range field of the longest longitudinal optical waves, which may lie higher, or in a gap. Without that field a gap among the optical bands can also close, and a mode in it then isn't listed.", "local_modes": "In r²SCAN none was found about N#1, whose motion is shared among the host's own modes, or only weakly localised.", "light_atoms_in_r²SCAN": [{"atom": "N#1", "neighbours_Å": {"Si#2": 1.78, "Si#3": 1.782, "Si#4": 1.899, "Si#5": 2.125}, "principal_axes": [{"axis": "-1.00 0.01 0.00", "force_constant_eV/Å²": 27.8, "own_wavenumber_cm⁻¹": 735, "quartiles_cm⁻¹": [740, 800, 810]}, {"axis": "0.00 0.99 0.10", "force_constant_eV/Å²": 15.9, "own_wavenumber_cm⁻¹": 556, "quartiles_cm⁻¹": [450, 620, 620]}, {"axis": "0.00 0.10 -0.99", "force_constant_eV/Å²": 7.73, "own_wavenumber_cm⁻¹": 387, "quartiles_cm⁻¹": [230, 340, 440]}]}], "own_wavenumber_of_N#1_along_its_stiffest_axis": {"by_method_cm⁻¹": {"r²SCAN": 735, "RPBE": 682}, "methods'_range_as_%_of_their_mean": 7.5}, "bonds_by_method_Å": {"mean from N#1 to Si#2 and Si#3": {"r²SCAN": 1.781, "RPBE": 1.814}}, "host_crystal": {"primitive_cell_Å": ["3.0779 0.0000 0.0000", "-1.5390 2.6655 0.0000", "0.0000 0.0000 10.0772"], "supercell_matrices": {"160 sites": [[0, 4, 0], [2, -1, -1], [-5, -2, 0]]}}, "run_times": ["r²SCAN relaxation, force constants and local modes, in VASP, in the small cell (96 atoms): 1,275 s on 16 vCPUs (AMD EPYC).", "r²SCAN relaxation, force constants and local modes, in VASP, in the main cell (160 atoms): 2,686 s on 16 vCPUs (AMD EPYC).", "r²SCAN relaxation and displacements, in VASP, in the small cell (96 atoms): 981 s on 16 vCPUs (Intel Xeon).", "PBEsol relaxation and displacements, in VASP, in the main cell (160 atoms): 1,306 s on 16 vCPUs (AMD EPYC).", "RPBE relaxation and displacements, in VASP, in the main cell (160 atoms): 1,137 s on 16 vCPUs (AMD EPYC).", "r²SCAN single point at another spin, in VASP, in the main cell (160 atoms): 566 s on 16 vCPUs (AMD EPYC)."]}